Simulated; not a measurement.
{"material": "Pm-3m Fe₄N(100) on Pnma Ba₃GeO(010)", "family": "metals on semiconductors and insulators", "design": {"substrate": "Ba3GeO", "film": "Fe4N", "fit": 1}, "method": "One abrupt interface between two stoichiometric slabs in vacuum, at 0 K, with the film strained to the substrate. Indices are on the axes of each space group's standard setting. Each crystal was relaxed beforehand in r²SCAN+rVV10 in VASP. The learned potential PET-MAD ranked its faces and endings, and with D3 chose the arrangement, and but for magnetic metals and some other magnets set the film's thinning and inner displacements and each slab's far face, which DFT holds as they are. r²SCAN+rVV10 in our DFT code (PAW, 480 eV, dipole correction) relaxed up to 6 Å on each side of the interface, and the same atoms of each slab alone, for up to three pairs of endings. The values are those of the pair with the highest work of separation less the cost of its two cuts, which is the potential's less what the bare slabs gain in DFT. Band edges are those of the unstrained bulk crystals in HSE06, plus any spin–orbit shift from r²SCAN in VASP, lined up by the atoms' potentials in each slab's middle, and followed to the interface along any field there.", "check_against_measurements": {"summary": "The barriers were compared with published measurements on 249 pairs, whatever face was measured and with a pair's two barriers related by its measured gap, and were 0.45 eV off for electrons and 0.53 for holes (root mean square), with the largest misses on wide gaps. Their differences between two substrates under one metal beat predicting none, though for electrons only narrowly without the gaps of over 5 eV, but those between two metals on one substrate didn't: they were 0.44 eV off against 0.38, though 70% of those measured at 0.2 eV or more had the right sign. The works were compared with those of 62 pairs, mostly from liquid drops on ceramics or glass and then raised by 28% (the median by which the solid metals' calculated surface energies exceed their liquids' measured surface tensions), and were 0.76 J/m² too high on average, most of all on nitrides, SiC and diamond, and their differences were worse than predicting none (1.04 against 0.54 J/m²). The dipole is unchecked. Where two metals' barriers were calculated to differ by 0.65 eV or more, the measured difference was typically a third of that, so a ranking of metals is the calculation's, and may not hold in real contacts. The 25 electron barriers that were calculated at 0.6 eV or less, with 1.5 eV or more for holes, were 0.5 eV too low on average. About a fifth of the library was added after this comparison: most of its magnets, ordered alloys and semimetals, every crystal of over 24 atoms, and those with Pr, Nd or a noble gas. Eleven electron barriers with those metals, seven of them Cr's, were then 0.77 eV off, or 0.43 without Cr on BN, which was 2.2 eV too low. Three more were stopped unfinished.", "properties": {"electron barrier": {"bar": "missed, with an error in a change of substrate of 0.63 eV, against a bar of 0.40 and 1.31 for predicting no change", "least_change_taken_as_resolved": "0.65 eV"}, "hole barrier": {"bar": "missed, with an error in a change of substrate of 0.80 eV, against a bar of 0.40 and 1.71 for predicting no change", "least_change_taken_as_resolved": "0.8 eV"}}, "failed": {"a barrier's change between two metals on one substrate": "an error of 0.44 eV, against a bar of 0.40 and 0.38 for predicting no change", "work of separation": "an error in a change of 1.04 J/m², against a bar of 0.45 and 0.54 for predicting no change"}}, "known_limit": "Against measurements of liquid metals on crystals with a gap, this method's works of separation did worse than predicting no change. They are those of ideal, clean faces, and can be many times the measured ones, above all on diamond, SiC and nitrides.", "warnings": ["r²SCAN often makes a magnetic metal's moments too large, as it may Fe₄N's.", "Nothing tests how far the two crystals would react in time, or whether this interface could be grown. Other faces, endings or oxygen contents can give very different values."], "caution": "Some of these results are doubtful; see the notes after them.", "substrate": {"formula": "Ba3GeO", "space_group": "Pnma", "lattice_lengths_A": [7.586, 10.701, 7.507], "face": "(010)", "cells_in_the_ending": 1, "outer_planes_before_relaxing": "O, Ba₂ at 0.4 Å, Ba₂Ge₂ at 2.7 Å (the cut goes through a plane of O₂, and leaves it partly filled, with O)", "on_the_relaxed_bare_face": "each element's outermost atom lies at a depth of 0.0 Å for O, 0.1 Å for Ba and 2.3 Å for Ge", "hse06_gap_eV": 0.58, "r2scan_rvv10_gap_without_spin_orbit_coupling_eV": 0.47, "spin_orbit_coupling_included": true, "bare_ionisation_energy_eV": 1.96, "bare_electron_affinity_eV": 1.38}, "film": {"formula": "Fe4N", "space_group": "Pm-3m", "lattice_lengths_A": [3.789, 3.789, 3.789], "face": "(100)", "cells_in_the_ending": 1, "outer_planes_before_relaxing": "Fe₂, Fe₂N at 1.9 Å", "on_the_relaxed_bare_face": "each element's outermost atom lies at a depth of 0.0 Å for Fe and 2.0 Å for N", "note": "The lattice lengths are the unstrained crystal's, and the bare levels the strained film's.", "bare_work_function_eV": 4.23}, "fit": "4 cells of Fe₄N(100) on 1 of Ba₃GeO(010), with [001] along [001], in 57.0 Å² and 130 atoms; the film is strained by +0.1% and −0.9% in the plane and +0.5% along its normal", "values": {"electron_barrier_eV": 0.92, "hole_barrier_eV": -0.34, "work_of_separation_J_per_m2": 1.29, "shortest_distance_across_A": 1.91, "interface_dipole_eV": 1.93}, "standard_errors": {"electron_barrier_eV": 0.34, "hole_barrier_eV": 0.34, "interface_dipole_eV": 0.34}, "definitions": {"electron_barrier_eV": "The substrate's conduction edge less the Fermi level.", "hole_barrier_eV": "The Fermi level less the substrate's valence edge.", "work_of_separation_J_per_m2": "The energy to part the interface into two relaxed slabs, with the film still strained.", "shortest_distance_across_A": "The shortest distance between an atom of the substrate and one of the film.", "interface_dipole_eV": "How far joining raises the film's levels against the substrate's, from where a common vacuum level puts them.", "standard_errors": "Rough allowances for tied endings, a field in a slab, charge in r²SCAN's bands or a semimetal's gap on the k-mesh. They aren't statistical, and leave out the method's own error."}, "search": ["the learned potential PET-MAD, with D3's dispersion, relaxed 32 placings of 2 pairs of endings, and has a work of separation of 1.41 J/m² for this one", "Ba₃GeO ends, before relaxing and in one cell of its face, in O, Ba₂ at 0.4 Å, Ba₂Ge₂ at 2.7 Å (the cut goes through a plane of O₂, and leaves it partly filled, with O)", "Fe₄N ends, before relaxing and in one cell of its face, in Fe₂, Fe₂N at 1.9 Å", "the potential has no spin, and was given Cr in place of Fe", "in the search, magnetic Fe₄N kept its bulk's structure throughout"], "other_endings": ["in the same DFT with Fe₄N ending in Fe₂N, Fe₂ at 1.9 Å, which ranks 0.22 J/m² behind: electron barrier 0.75 eV, hole barrier −0.17 eV, dipole +2.09 eV and work of separation 1.02 J/m², with a bare work function of 4.21 eV for Fe₄N and Fe–O nearest across (its joined cell's furthest atom, of Ba, moved 2.39 Å; less sure, for charge in r²SCAN's own bands, a negative barrier, a rearranged joined cell and the start of a reaction or of mixing)"], "bonding": "shortest distance across 1.91 Å (Fe–O, the film's atom first); contacts within 1.17 times their covalent radii and 0.7 Å of both atoms' shortest: Fe–O 3.5 per nm² at 1.91–2.02 Å, Fe–Ba 14.0 per nm² at 3.06–3.65 Å", "magnetism": ["bulk Fe₄N is ferromagnetic, with 2.7 to 3.1 µB on Fe and 10.9 µB for each formula unit, which came lowest from 6 collinear starts in VASP's r²SCAN before it was relaxed, by 132 meV for each magnetic atom; longer and non-collinear orders weren't tried, and the real crystal's may differ", "in our DFT code's spheres, which differ from VASP's, its magnetic atoms nearest the interface have 2.7 to 3.1 µB on Fe, against 3.1 µB on Fe at the bare face; inside the slab they have 2.5 to 3.1 µB on Fe", "with spins started as in the bulk, the joined cell has 177.4 µB, and its parts 180.0"], "moments_of_the_structures_atoms_bohr_magnetons": [0.0, 0.0, 0.0, 0.0, 0.0, -0.0, -0.0, 0.0, 0.0, 0.0, 0.0, 0.0, 0.0, 0.0, 0.0, 0.0, 0.0, 0.0, 0.0, 0.0, 0.0, 0.0, 0.0, 0.0, 0.0, 0.0, 0.0, 0.0, 0.0, 0.0, 0.0, 0.0, 0.0, 0.0, 0.0, 0.02, 0.03, 0.0, 0.0, 0.0, 0.0, 0.01, 0.01, -0.01, -0.01, 0.13, 0.09, -0.01, 0.0, 0.09, 2.7, 2.7, 0.06, 3.09, 2.54, 2.51, 2.47, 0.08, 3.11, 2.53, 2.52, 2.48, 0.08, 3.11, 2.49, 2.36, 2.46, 0.06, 2.94, 2.85, 2.7, 2.69, 0.06, 3.09, 2.54, 2.51, 2.47, 0.08, 3.11, 2.53, 2.51, 2.49, 0.07, 3.11, 2.51, 2.5, 2.44, 0.05, 3.08, 2.7, 2.7, 2.69, 0.06, 3.09, 2.54, 2.51, 2.47, 0.08, 3.12, 2.53, 2.53, 2.48, 0.08, 3.11, 2.46, 2.49, 2.43, 0.08, 3.04, 2.7, 2.7, 2.69, 0.06, 3.09, 2.54, 2.51, 2.47, 0.08, 3.12, 2.53, 2.51, 2.48, 0.07, 3.11, 2.52, 2.45, 2.44, 0.05, 3.09, 2.71], "structure": {"cell_A": [[7.507, 0.0, 0.0], [0.0, 7.586, 0.0], [0.0, 0.0, 56.0]], "symbols": "O Ba Ba Ba Ba Ge Ge Ba Ba O O Ba Ba Ba Ba Ge Ge Ba Ba O O Ba Ba Ba Ba Ge Ge Ba Ba O O Ba Ba Ba Ba Ge Ge Ba Ba O O Ba Ba Ba Ba Ge Ge Ba Ba O Fe Fe N Fe Fe Fe Fe N Fe Fe Fe Fe N Fe Fe Fe Fe N Fe Fe Fe Fe N Fe Fe Fe Fe N Fe Fe Fe Fe N Fe Fe Fe Fe N Fe Fe Fe Fe N Fe Fe Fe Fe N Fe Fe Fe Fe N Fe Fe Fe Fe N Fe Fe Fe Fe N Fe Fe Fe Fe N Fe Fe Fe Fe N Fe Fe Fe Fe N Fe Fe", "substrate_atoms": 50, "positions_from_the_learned_potential_A": [[4.15, 3.68, 7.27], [5.69, 5.38, 7.44], [5.2, 1.67, 7.33], [0.66, 0.15, 9.59], [2.91, 3.92, 9.41], [7.21, 3.42, 9.57], [3.86, 7.31, 9.67], [5.33, 1.65, 11.82], [5.84, 5.4, 11.8], [0.06, 7.57, 12.15], [3.68, 3.78, 12.25], [2.14, 5.96, 12.64], [1.61, 2.16, 12.64], [6.97, 7.48, 14.92], [4.3, 3.69, 14.92], [0.07, 4.03, 14.92], [3.68, 0.24, 14.92], [1.61, 2.16, 17.19], [2.14, 5.96, 17.19], [3.75, 3.79, 17.59], [0.0, 0.0, 17.59], [5.9, 5.42, 17.99], [5.36, 1.63, 17.99], [0.54, 0.11, 20.27], [3.21, 3.9, 20.27], [7.44, 3.56, 20.27], [3.82, 7.35, 20.27], [5.36, 1.63, 22.54], [5.9, 5.42, 22.54], [0.0, 0.0, 22.94], [3.75, 3.79, 22.94], [2.14, 5.96, 23.34], [1.61, 2.16, 23.34], [6.97, 7.48, 25.62], [4.3, 3.69, 25.62], [0.07, 4.03, 25.62], [3.68, 0.24, 25.62], [1.61, 2.16, 27.89], [2.14, 5.96, 27.89], [3.82, 3.88, 28.04], [7.44, 0.09, 28.04], [5.85, 5.58, 28.68], [5.41, 1.79, 28.66], [1.23, 0.79, 32.16], [2.65, 4.61, 32.15], [7.47, 3.59, 30.71], [3.81, 7.38, 30.69], [5.28, 1.98, 32.61], [6.09, 5.78, 32.7], [4.63, 4.14, 34.0], [0.1, 3.29, 48.73], [5.73, 1.39, 48.73], [0.1, 1.39, 48.73], [5.73, 3.29, 46.83], [0.1, 1.39, 46.83], [0.1, 3.29, 44.92], [5.73, 1.39, 44.92], [0.1, 1.39, 44.92], [5.73, 3.29, 43.02], [0.1, 1.39, 43.02], [0.1, 3.29, 41.12], [5.73, 1.39, 41.12], [0.1, 1.39, 41.12], [5.73, 3.29, 39.21], [0.1, 1.39, 39.21], [0.1, 3.29, 37.31], [5.73, 1.39, 37.31], [0.1, 1.39, 37.31], [5.73, 3.29, 35.4], [0.1, 1.39, 35.4], [3.86, 3.29, 48.73], [1.98, 1.39, 48.73], [3.86, 1.39, 48.73], [1.98, 3.29, 46.83], [3.86, 1.39, 46.83], [3.86, 3.29, 44.92], [1.98, 1.39, 44.92], [3.86, 1.39, 44.92], [1.98, 3.29, 43.02], [3.86, 1.39, 43.02], [3.86, 3.29, 41.12], [1.98, 1.39, 41.12], [3.86, 1.39, 41.12], [1.98, 3.29, 39.21], [3.86, 1.39, 39.21], [3.86, 3.29, 37.31], [1.98, 1.39, 37.31], [3.86, 1.39, 37.31], [1.98, 3.29, 35.4], [3.86, 1.39, 35.4], [0.1, 7.08, 48.73], [5.73, 5.18, 48.73], [0.1, 5.18, 48.73], [5.73, 7.08, 46.83], [0.1, 5.18, 46.83], [0.1, 7.08, 44.92], [5.73, 5.18, 44.92], [0.1, 5.18, 44.92], [5.73, 7.08, 43.02], [0.1, 5.18, 43.02], [0.1, 7.08, 41.12], [5.73, 5.18, 41.12], [0.1, 5.18, 41.12], [5.73, 7.08, 39.21], [0.1, 5.18, 39.21], [0.1, 7.08, 37.31], [5.73, 5.18, 37.31], [0.1, 5.18, 37.31], [5.73, 7.08, 35.4], [0.1, 5.18, 35.4], [3.86, 7.08, 48.73], [1.98, 5.18, 48.73], [3.86, 5.18, 48.73], [1.98, 7.08, 46.83], [3.86, 5.18, 46.83], [3.86, 7.08, 44.92], [1.98, 5.18, 44.92], [3.86, 5.18, 44.92], [1.98, 7.08, 43.02], [3.86, 5.18, 43.02], [3.86, 7.08, 41.12], [1.98, 5.18, 41.12], [3.86, 5.18, 41.12], [1.98, 7.08, 39.21], [3.86, 5.18, 39.21], [3.86, 7.08, 37.31], [1.98, 5.18, 37.31], [3.86, 5.18, 37.31], [1.98, 7.08, 35.4], [3.86, 5.18, 35.4]], "relaxed_positions_A": [[4.15, 3.68, 7.27], [5.69, 5.38, 7.44], [5.2, 1.67, 7.33], [0.66, 0.15, 9.59], [2.91, 3.92, 9.41], [7.21, 3.42, 9.57], [3.86, 7.31, 9.67], [5.33, 1.65, 11.82], [5.84, 5.4, 11.8], [0.06, 7.57, 12.15], [3.68, 3.78, 12.25], [2.14, 5.96, 12.64], [1.61, 2.16, 12.64], [6.97, 7.48, 14.92], [4.3, 3.69, 14.92], [0.07, 4.03, 14.92], [3.68, 0.24, 14.92], [1.61, 2.16, 17.19], [2.14, 5.96, 17.19], [3.75, 3.79, 17.59], [0.0, 0.0, 17.59], [5.9, 5.42, 17.99], [5.36, 1.63, 17.99], [0.54, 0.11, 20.27], [3.21, 3.9, 20.27], [7.44, 3.56, 20.27], [3.82, 7.35, 20.27], [5.36, 1.63, 22.54], [5.9, 5.42, 22.54], [0.0, 0.0, 22.94], [3.75, 3.79, 22.94], [2.14, 5.96, 23.34], [1.61, 2.16, 23.34], [6.97, 7.48, 25.62], [4.3, 3.69, 25.62], [0.07, 4.03, 25.62], [3.68, 0.24, 25.62], [1.61, 2.16, 27.89], [2.14, 5.96, 27.89], [3.8, 3.87, 28.04], [7.47, 0.07, 28.06], [5.84, 5.57, 28.65], [5.41, 1.78, 28.67], [1.16, 0.66, 31.89], [2.69, 4.43, 32.04], [7.38, 3.5, 30.76], [3.89, 7.35, 30.75], [5.26, 1.82, 32.93], [6.14, 5.75, 32.69], [4.7, 4.15, 33.9], [-0.07, 3.65, 48.65], [5.56, 1.75, 48.65], [-0.07, 1.75, 48.65], [5.56, 3.65, 46.74], [-0.07, 1.75, 46.74], [-0.07, 3.65, 44.84], [5.56, 1.75, 44.84], [-0.07, 1.75, 44.84], [5.56, 3.65, 42.94], [-0.07, 1.75, 42.94], [-0.07, 3.65, 41.03], [5.56, 1.75, 41.03], [-0.07, 1.75, 41.03], [5.58, 3.65, 39.1], [-0.1, 1.75, 39.13], [0.03, 3.64, 37.24], [5.63, 1.82, 37.09], [-0.01, 1.75, 37.25], [5.96, 3.74, 35.42], [0.34, 1.44, 35.32], [3.68, 3.65, 48.65], [1.81, 1.75, 48.65], [3.68, 1.75, 48.65], [1.81, 3.65, 46.74], [3.68, 1.75, 46.74], [3.68, 3.65, 44.84], [1.81, 1.75, 44.84], [3.68, 1.75, 44.84], [1.81, 3.65, 42.94], [3.68, 1.75, 42.94], [3.68, 3.65, 41.03], [1.81, 1.75, 41.03], [3.68, 1.75, 41.03], [1.84, 3.66, 39.17], [3.76, 1.75, 39.11], [3.69, 3.61, 37.24], [1.85, 1.72, 37.4], [3.75, 1.73, 37.2], [1.59, 3.74, 35.38], [3.11, 1.82, 35.37], [-0.07, 7.44, 48.65], [5.56, 5.54, 48.65], [-0.07, 5.54, 48.65], [5.56, 7.44, 46.74], [-0.07, 5.54, 46.74], [-0.07, 7.44, 44.84], [5.56, 5.54, 44.84], [-0.07, 5.54, 44.84], [5.56, 7.44, 42.94], [-0.07, 5.54, 42.94], [-0.07, 7.44, 41.03], [5.56, 5.54, 41.03], [-0.07, 5.54, 41.03], [5.55, 7.44, 39.08], [-0.07, 5.55, 39.15], [0.0, 7.44, 37.34], [5.63, 5.5, 37.18], [0.01, 5.54, 37.29], [5.74, 7.41, 35.63], [0.14, 5.78, 35.36], [3.68, 7.44, 48.65], [1.81, 5.54, 48.65], [3.68, 5.54, 48.65], [1.81, 7.44, 46.74], [3.68, 5.54, 46.74], [3.68, 7.44, 44.84], [1.81, 5.54, 44.84], [3.68, 5.54, 44.84], [1.81, 7.44, 42.94], [3.68, 5.54, 42.94], [3.68, 7.44, 41.03], [1.81, 5.54, 41.03], [3.68, 5.54, 41.03], [1.88, 7.42, 39.15], [3.73, 5.54, 39.11], [3.76, 7.42, 37.13], [1.89, 5.55, 37.27], [3.75, 5.52, 37.19], [2.06, 7.22, 35.27], [3.77, 5.09, 35.29]], "largest_force_eV_per_A": 0.07}, "notes_on_the_results": {"warnings": ["Ba₃GeO's bare levels, and so the dipole, are those of its partly filled plane, and may be far from a real surface's. So may the line-up, where the crystals hardly bond.", "The Fermi level has reached r²SCAN's own valence band, whose carriers hold it back, so the barriers are less sure. The edges are read just behind the relaxed atoms.", "A negative barrier's size isn't reliable, since the edges were corrected after the charge had settled, and the k-mesh misses the band's extremum. It means that there is little or no barrier, and that the other is about the gap.", "The joined cell has rearranged, moving an atom of Ba in Ba₃GeO by 1.3 Å, and another search could end elsewhere.", "The crystals have begun to react or mix, and the values include that. These atoms have lost at least half of their shortest bonds to their own crystal, and are bonded to the other: 2 Ba of Ba₃GeO (from O to Fe)."]}, "run_times": ["structure search with the learned potential PET-MAD and D3 (130 atoms): 267 s on 16 vCPUs (AMD EPYC).", "r²SCAN+rVV10 potentials and edges of a bulk crystal in our DFT code (20 atoms): 20 s on 16 vCPUs (Intel Xeon).", "HSE06 band edges of a bulk crystal in our DFT code (20 atoms): 7 s on 60 vCPUs (AMD EPYC).", "r²SCAN+rVV10 relaxation of a slab in our DFT code, 9 runs (50 to 130 atoms): 39 to 3,784 s each on 16 vCPUs (AMD EPYC, Intel Xeon).", "r²SCAN+rVV10 single point of a slab in our DFT code, 2 runs (130 atoms): 451 to 679 s each on 60 vCPUs (Intel Xeon).", "r²SCAN+rVV10 single point of a slab in our DFT code (50 atoms): 144 s on 16 vCPUs (AMD EPYC).", "r²SCAN+rVV10 single point of a slab in our DFT code, 2 runs (80 atoms): 110 to 132 s each on 16 vCPUs (AMD EPYC)."]}